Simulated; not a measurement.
{"reaction": "Rh(MeCp)(chd) + Cl → Rh(cyclo[C(CH2)CHCHCHCH])(chd) + HCl", "what": "Abstraction in the gas: Cl takes H from C.", "abbreviations": {"MeCp": "methylcyclopentadienyl, C6H7", "chd": "1,3-cyclohexadiene, C6H8"}, "about": "One reaction of two uncharged molecules in the gas. The first is a precursor for atomic layer or chemical vapour deposition, a fragment of one or the product of its earlier exchanges, and the other a co-reactant, etchant, by-product or radical that it may meet. Such reactions run where doses overlap, and are only analogues of those on a surface. The reaction was listed by rule, so the same pair may react faster in another way, and its molecules may never have been made. Each is taken as a monomer, though some, such as BH3 and many of Al's, dimerise. Formulas show which atoms are joined, and no multiple bonds.", "method": {"program": "PySCF 2.15.1, in Gaussian basis sets with density fitting. Elements beyond Kr have scalar-relativistic core potentials, and lighter ones no relativity.", "search": "The learned potential OrbMol-v2 searched each molecule's shapes, conformers and spins. It sought the path from random guesses with the bonds half made, and by drawing the free molecules together, and followed each saddle down on both sides. Isomers of one complex are taken to interconvert freely.", "structures": "The lowest few forms of each molecule and the lowest path's saddles were relaxed in ωB97X-D3(BJ), in def2-TZVP with def2-SVP on C and H. So were that path's intermediates, and the reactants' complex and the deepest one where the potential binds them by over 34 kJ/mol, in one whole spin. That functional also gave the harmonic vibrations (by finite differences), the dipoles, the Mayer bond orders and the Hirshfeld charges, whose free atoms are spherical, spin-restricted Hartree–Fock ones.", "energies": "Single points on those structures in def2-TZVPD, with no counterpoise correction. ωB97M-V is the main method, and each molecule has the spin that is lowest in it. Open shells are unrestricted, and so is a singlet saddle, pair's complex or molecule with a partly filled d shell, where ωB97X-D3(BJ) finds that lower. Those states were tested for stability only in that functional, from which the others start. The d⁰ molecules of Cr, Ru and Os were tested too, unless a doubt says otherwise, but are taken as open shells only where all four functionals prefer that by 8 kJ/mol or more, since exact exchange favours it. Other singlet molecules are restricted and untested. r²SCAN has no exact exchange, and usually puts barriers too low. Spin–orbit coupling is left out, but for the levels of free O, OH and halogen atoms, which are from separate first-order PBE0 runs in our DFT code.", "thermal_terms": "Ideal gases at 1 bar, of rigid rotors with unscaled harmonic vibrations, each in one conformer. The entropy of modes under about 100 cm⁻¹ is damped by Grimme's formula. All the methods share these terms.", "rates": "Transition-state theory from the free reactants over each saddle, with Eckart's tunnelling. That is in series with their meeting, as hard spheres 5 Å across, and with the products' parting, by detailed balance with such a meeting (or for a single product, with its falling apart at kT/h). They're forward rates, in the limit of high pressure, with any complex in a steady state. An error of 10 kJ/mol changes one eightfold at 300 °C. The shared entropies' error can be tenfold too, and isn't in the spread."}, "known_errors": ["Against measurements on small molecules, ωB97M-V missed three of our five marks. Its reaction enthalpies are off by 7 kJ/mol on average (8%) in 27 cases with no transition metal, which passed, and by 20 (24%) in 14 with one, which missed. Its 16 rates of abstraction are off threefold on average, which passed. Its 12 other rates are off twentyfold, and their changes between like cases by 106%, which missed. The worst are its only two of transition metals: Ti(NMe2)4 with NH3 is ten million times too slow, for no known reason, and Fe(CO)4 with H2, which changes spin, 20,000 times too fast. Its 20 activation energies are off by 7 kJ/mol (42%), which missed. In that order CCSD(T), which lacks that Ti case, is off by 6%, 16%, elevenfold, eightfold and 21%. Four more cases have no calculated rate. Nearly all the rates are of silanes and germanes, and none is of Mo, W, Ru, Rh or Ir, nor of an exchange between centres, a silylation, an addition to an oxo or a transfer of O.", "In 47 random cases with a rate, most of them small, a separate search from other random starts gave one over ten times higher in 1 (2%), by 300,000 times, and over ten times lower in 2.", "DFT refines only the potential's lowest saddle for a stage, unless that fails. "], "molecules": {"Rh(MeCp)(chd)": {"spin": "singlet", "reacting_bonds": ["C–H 1.10 Å, order 0.96"], "charges_e": ["Rh +0.33", "C -0.11"], "dipole_D": 0.48, "symmetry_number": 1}, "Cl": {"spin": "doublet", "dipole_D": 0.0, "symmetry_number": 1}, "Rh(cyclo[C(CH2)CHCHCHCH])(chd)": {"spin": "doublet", "charges_e": ["Rh +0.33"], "dipole_D": 0.51, "symmetry_number": 1}, "HCl": {"spin": "singlet", "reacting_bonds": ["Cl–H 1.28 Å, order 0.99"], "charges_e": ["Cl -0.13"], "dipole_D": 1.26, "symmetry_number": 1}}, "reaction_enthalpy_at_298_K_kJ_mol": {"ωB97M-V": -47.2, "PW6B95-D3(BJ)": -55.7, "PBE0-D3(BJ)": -55.3, "r²SCAN-D4": -68.2, "range": "21.0 kJ/mol, 37% of their mean size", "signs": "agree"}, "of_which_zero_point_kJ_mol": -18.5, "reaction_entropy_at_298_K_J_mol_K": 23.8, "ωB97M-V_reaction_free_energy_at_1_bar_kJ_mol": {"100 °C": -56.1, "200 °C": -58.7, "300 °C": -61.4, "400 °C": -64.1}, "paths": [{"whole_spin": "doublet", "tries": 224, "path": "The lowest found. A lower one may exist.", "stages": [{"saddle_between": "the reactants' complex and the products' complex, by descents in DFT", "imaginary_mode_cm-1": "214i", "enthalpy_over_the_free_reactants_at_298_K_kJ_mol": {"ωB97M-V": -46.3, "PW6B95-D3(BJ)": -73.2, "PBE0-D3(BJ)": -82.0, "r²SCAN-D4": -105.3, "range": "59.0 kJ/mol, 77% of their mean size", "signs": "agree"}, "of_which_zero_point_kJ_mol": -11.8, "entropy_at_298_K_J_mol_K": -136.5, "parting": ["C–H 1.26 Å, order 0.60"], "forming": ["Cl–H 1.66 Å, order 0.40"], "charge_on_the_first_reactants_atoms_e": 0.34, "spin_on_them": 0.73, "structure_Å": "Rh 0.00 0.00 0.00; C -0.92 -2.18 2.37; H -0.26 -2.98 2.73; H -1.83 -2.07 2.98; H -1.41 -2.76 1.36; C -0.25 -0.95 2.06; C -0.83 0.38 2.00; H -1.88 0.60 2.19; C 0.21 1.33 1.80; H 0.08 2.41 1.77; C 1.43 0.62 1.61; H 2.41 1.06 1.43; C 1.15 -0.77 1.71; H 1.88 -1.58 1.63; C 0.74 0.32 -1.94; H 1.69 0.85 -2.06; C -0.49 1.04 -1.76; H -0.50 2.13 -1.74; C -1.61 0.24 -1.40; H -2.50 0.78 -1.05; C -1.85 -1.11 -2.04; H -2.37 -0.95 -3.00; H -2.53 -1.69 -1.40; C -0.53 -1.88 -2.23; H -0.58 -2.83 -1.68; H -0.36 -2.13 -3.29; C 0.65 -1.08 -1.73; H 1.60 -1.63 -1.65; Cl -2.18 -3.79 0.31"}], "lowest_complexes_found": [{"what": "the reactants' complex", "enthalpy_over_the_free_reactants_at_298_K_kJ_mol": {"ωB97M-V": -195.5, "PW6B95-D3(BJ)": -192.4, "PBE0-D3(BJ)": -191.1, "r²SCAN-D4": -200.2, "range": "9.1 kJ/mol, 5% of their mean size", "signs": "agree"}, "entropy_at_298_K_J_mol_K": -112.5, "parting": ["C–H 1.10 Å, order 0.95"], "forming": ["Cl–H 3.48 Å, order 0.00"], "other_bonds_between_the_two": ["Rh–Cl 2.30 Å, order 0.82"], "charge_on_the_first_reactants_atoms_e": 0.37, "spin_on_them": 0.93}]}], "rates": {"°C": [100, 200, 300, 400], "log10_rate_constant_cm3_per_molecule_and_s": {"ωB97M-V": [-9.4, -9.4, -9.5, -9.8], "PW6B95-D3(BJ)": [-9.4, -9.4, -9.3, -9.3], "PBE0-D3(BJ)": [-9.4, -9.4, -9.3, -9.3], "r²SCAN-D4": [-9.4, -9.4, -9.3, -9.3], "range": [0.0, 0.0, 0.2, 0.5]}, "ωB97M-V_log10_chance_per_collision": [0.0, 0.0, -0.2, -0.5], "ωB97M-V_limited_at_300_°C_by": "the reactants' meeting, so this is only a ceiling, and the need to line up can make the real rate far lower", "ωB97M-V_tunnelling_factor_at_the_highest_saddle": [1.0, 1.0, 1.0, 1.0]}, "doubts": ["Some of these results are doubtful; see the notes after them."], "notes_on_the_results": {"doubts": ["DFT didn't confirm the potential's lowest saddle for a stage of the doublet path, so the one given is from its next, which was up to 39 kJ/mol higher.", "Its highest saddle lies below the free reactants in electronic energy, where transition-state theory overstates the rate. No barrier was sought on the way into the complex before it.", "At 100 °C and 1 bar a complex's free energy in ωB97M-V is 97 kJ/mol under both the free reactants' and the products'. So once collisions have cooled it the pair can be held there, and the products may come far more slowly than this rate, which counts only free reactants."]}, "run_times": ["search over shapes, conformers and spins, with the learned potential OrbMol-v2, 2 runs (27 to 28 atoms): 133 to 198 s each on 16 vCPUs (AMD EPYC).", "ωB97X-D3(BJ) relaxations and vibrations, and single points in four functionals, in PySCF, 2 runs (27 to 28 atoms): 5,480 to 8,157 s each on 8 vCPUs (AMD EPYC, Intel Xeon).", "ωB97X-D3(BJ) relaxations and vibrations, and single points in four functionals, in PySCF, 2 runs (1 to 2 atoms): 4 to 8 s each on 4 vCPUs (AMD EPYC).", "search over shapes, conformers and spins, with the learned potential OrbMol-v2 (2 atoms): 10 s on 4 vCPUs (AMD EPYC).", "search for a reaction's path, with the learned potential OrbMol-v2, 2 runs (29 atoms): 1,624 to 1,896 s each on 16 vCPUs (AMD EPYC).", "ωB97X-D3(BJ) saddle search and vibrations, and single points in four functionals, in PySCF (29 atoms): 23,286 s on 16 vCPUs (AMD EPYC).", "ωB97X-D3(BJ) relaxation of a complex, its vibrations, and single points in four functionals, in PySCF (29 atoms): 5,021 s on 16 vCPUs (Intel Xeon)."]}